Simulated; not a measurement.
{"property": "segregation of a dopant, solute or vacancy to a planar fault", "host": "AlAs", "host_structure": "zinc-blende", "fault": "intrinsic stacking fault on (1 1 1)", "guest": "Fe on a site of Al, neutral", "series": ["Guests on sites of Al at the intrinsic stacking fault on (1 1 1) in zinc-blende AlAs"], "definition": "A segregation energy is that of the cell with the guest at a site, less that with it at the reference, 12.7 Å from the fault's middle. A negative one means that the fault binds the guest. The record is for this charge alone, which needn't be the stable one.", "method": "r²SCAN, with plane waves and PAW, in a fixed periodic cell of 192 sites, in which the faults lie 26 Å apart and the guest 13.9 Å from its images. The learned potential PET-MAD, which knows no charge, relaxed 20 starts, with the guest or its neighbours pushed off each site. r²SCAN relaxed every atom, from each ideal site, shaken and without symmetry. The plane waves faded out smoothly about a cutoff of 510 eV, with Gaussian smearing of 0.01 eV, and energies are taken to zero width. The k-mesh was 2×2×1, shifted off Γ. The DFT code's search for lower electronic states ran on each final structure, and included magnetic ones. HSE06 and PBEsol repeated the main sites as single points on r²SCAN's structures, at 390 and 390 eV. The structures were scaled by 0.999 for PBEsol, which brings the pure host to that functional's own volume. There is no spin–orbit coupling, and no vibration or temperature. Neighbours are listed out to 3.00 Å, or to 1.22 times the nearest one's distance if that is more.", "known_errors": "No segregation energy has been checked against a measurement. Wider or longer cells moved ten guests' energies by 0.003 eV (3%) on average, and at most by 0.019. A search with about three times the starts, and harder shakes, changed one of 32 cases drawn at random by over 0.01 eV: an interstitial H, by 0.08. None of those guests had a lone pair.", "segregation_energy_on_the_site_nearest_the_fault's_middle_eV": {"r2SCAN": -0.003, "HSE06": -0.007, "PBEsol": 0.001}, "agreement": "Every method is within 0.01 of zero.", "lowest_site_near_the_fault": {"height_ang": -2.88, "segregation_energy_eV": {"r2SCAN": -0.013, "HSE06": -0.014, "PBEsol": -0.016}}, "sites": [{"height_ang": 0.41, "segregation_energy_eV": {"r2SCAN": -0.003, "HSE06": -0.007, "PBEsol": 0.001}, "r2SCAN": {"without_the_guest": {"stacking": "hexagonal", "neighbours_ang": "3 As at 2.461, 1 As at 2.467", "bader_charge_e": 2.11}, "neighbours_ang": "1 As at 2.441, 3 As at 2.446", "move_off_the_site_ang": 0.0, "bader_charge_e": 0.88, "moment_muB": 3.72, "gap_on_a_mesh_that_misses_the_band_edges_eV": 1.09}}, {"height_ang": -2.88, "segregation_energy_eV": {"r2SCAN": -0.013, "HSE06": -0.014, "PBEsol": -0.016}, "r2SCAN": {"without_the_guest": {"stacking": "hexagonal", "neighbours_ang": "3 As at 2.461, 1 As at 2.467", "bader_charge_e": 2.11}, "neighbours_ang": "4 As at 2.443", "move_off_the_site_ang": 0.0, "bader_charge_e": 0.88, "moment_muB": 3.71, "gap_on_a_mesh_that_misses_the_band_edges_eV": 1.1}}, {"height_ang": 3.7, "segregation_energy_eV": {"r2SCAN": 0.01}, "r2SCAN": {"without_the_guest": {"stacking": "cubic", "neighbours_ang": "4 As at 2.459", "bader_charge_e": 2.11}, "neighbours_ang": "4 As at 2.443", "move_off_the_site_ang": 0.0, "bader_charge_e": 0.88, "moment_muB": 3.72, "gap_on_a_mesh_that_misses_the_band_edges_eV": 1.11}}, {"height_ang": 10.25, "segregation_energy_eV": {"r2SCAN": 0.001}, "r2SCAN": {"without_the_guest": {"stacking": "cubic", "neighbours_ang": "4 As at 2.459", "bader_charge_e": 2.11}, "neighbours_ang": "4 As at 2.441", "move_off_the_site_ang": 0.0, "bader_charge_e": 0.88, "moment_muB": 3.71, "gap_on_a_mesh_that_misses_the_band_edges_eV": 1.14}}, {"height_ang": -12.72, "role": "the reference", "stands_at_eV": 0.0, "r2SCAN": {"without_the_guest": {"stacking": "cubic", "neighbours_ang": "4 As at 2.459", "bader_charge_e": 2.11}, "neighbours_ang": "4 As at 2.441", "move_off_the_site_ang": 0.0, "bader_charge_e": 0.88, "moment_muB": 3.71, "gap_on_a_mesh_that_misses_the_band_edges_eV": 1.15}}], "change_in_the_fault's_energy_for_each_percent_of_those_sites_mJ_per_m2": {"about": "It's an estimate for dilute guests spread at random, with no segregation. One part sums the energies on the 3 atomic planes of Al nearest the fault, and is uncertain by about 0.2, from the reference alone. The other is from the fault's own stress, as each per cent changes the lattice by −0.006%, taken as alike along all axes.", "r2SCAN": -0.1, "its_parts": {"from_the_sites": -0.1, "from_the_lattice": 0.0}}, "relaxation_volume_at_the_reference_from_the_cell's_pressure_r2SCAN_ang3": -0.8, "clean_fault_r2SCAN": {"energy_mJ_per_m2": 27.0, "expansion_along_the_normal_ang": 0.024, "volume_for_each_site_ang3": 22.91}, "perfect_crystal_r2SCAN": {"space_group": "F-43m (216)", "unstrained_cell_to_which_the_indices_refer": {"a_ang": 5.679, "b_ang": 5.679, "c_ang": 5.679, "alpha": 90.0, "beta": 90.0, "gamma": 90.0}, "bulk_modulus_at_fixed_shape_and_sites_GPa": 76, "unstrained_gap_eV": 1.81}, "structures_r2SCAN": {"about": "The atoms are those nearest the guest, in Å from it, with z along the fault's normal.", "cell_ang": [[12.047, -6.955, 0.0], [0.0, 13.91, 0.0], [0.0, 0.0, 26.253]], "at_a_height_of_0.41_ang": ["Fe 0.000 0.000 0.000", "As 0.000 0.000 2.441", "As -1.995 -1.152 -0.821", "As 0.000 2.304 -0.821", "As 1.995 -1.152 -0.822", "Al 2.006 3.474 -0.001", "Al 4.012 0.000 -0.001", "Al -2.006 -3.474 -0.001", "Al 2.006 -3.475 -0.001", "Al -4.012 0.000 -0.001", "Al -2.006 3.475 -0.001", "Al -2.005 -1.158 3.281", "Al 0.000 2.316 3.281", "Al 2.005 -1.158 3.281", "Al -2.008 -1.159 -3.289", "Al 0.000 2.319 -3.289", "Al 2.008 -1.159 -3.289", "As 0.000 0.000 -4.119"], "at_the_reference": ["Fe 0.000 0.000 0.000", "As 0.000 0.000 2.441", "As 1.993 1.151 -0.813", "As 0.000 -2.302 -0.813", "As -1.993 1.151 -0.813", "Al 2.006 1.158 -3.275", "Al -2.005 -1.158 3.275", "Al 2.006 -1.158 3.275", "Al 0.000 -2.317 -3.275", "Al -4.011 0.001 0.000", "Al 0.000 2.315 3.275", "Al -2.006 1.158 -3.275", "Al -2.006 3.474 0.000", "Al 2.006 3.474 0.000", "Al 4.012 0.000 0.000", "Al -2.005 -3.474 0.000", "Al 2.006 -3.474 0.000"]}, "run_times": ["r²SCAN relaxation of the perfect crystal, in the DFT code (2 atoms): 7 s on 8 vCPUs (AMD EPYC).", "r²SCAN relaxation of a fault, with single points of it and of the perfect crystal, in the DFT code (16 atoms): 43 s on 16 vCPUs (AMD EPYC).", "a search of a guest's sites and forms on the learned potential PET-MAD (192 atoms): 75 s on 16 vCPUs (Intel Xeon).", "r²SCAN runs of the wide cell without a guest, in the DFT code, 2 runs (192 atoms): 86 to 117 s each on 16 vCPUs (AMD EPYC, Intel Xeon).", "r²SCAN relaxation and single point of a guest at one site, in the DFT code, 5 runs (192 atoms): 900 to 2,155 s each on 16 vCPUs (AMD EPYC, Intel Xeon, Intel Xeon 6975P-C).", "HSE06 single points on r²SCAN's structures, in the DFT code (192 atoms): 124 s on one H100.", "PBEsol search for the perfect crystal's volume, in the DFT code (2 atoms): 4 s on 8 vCPUs (AMD EPYC).", "PBEsol single points on r²SCAN's structures, in the DFT code, 3 runs (192 atoms): 314 to 375 s each on 16 vCPUs (Intel Xeon 6975P-C)."]}